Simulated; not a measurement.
{"material": "P4/mbm Nb₃Si₂(111) on P-3m1 Sm₂O₂S(01-11)", "family": "metals on semiconductors and insulators", "design": {"substrate": "Sm2O2S", "film": "Nb3Si2", "fit": 1}, "method": "One abrupt interface between two stoichiometric slabs in vacuum, at 0 K, with the film strained to the substrate. Indices are on the axes of each space group's standard setting. Each crystal was relaxed beforehand in r²SCAN+rVV10 in VASP. The learned potential PET-MAD ranked its faces and endings, and with D3 chose the arrangement, and but for magnetic metals and some other magnets set the film's thinning and inner displacements and each slab's far face, which DFT holds as they are. r²SCAN+rVV10 in our DFT code (PAW, 480 eV, dipole correction) relaxed up to 6 Å on each side of the interface, and the same atoms of each slab alone, for up to three pairs of endings. The values are those of the pair with the highest work of separation less the cost of its two cuts, which is the potential's less what the bare slabs gain in DFT. Band edges are those of the unstrained bulk crystals in HSE06, plus any spin–orbit shift from r²SCAN in VASP, lined up by the atoms' potentials in each slab's middle, and followed to the interface along any field there.", "check_against_measurements": {"summary": "The barriers were compared with published measurements on 249 pairs, whatever face was measured and with a pair's two barriers related by its measured gap, and were 0.45 eV off for electrons and 0.53 for holes (root mean square), with the largest misses on wide gaps. Their differences between two substrates under one metal beat predicting none, though for electrons only narrowly without the gaps of over 5 eV, but those between two metals on one substrate didn't: they were 0.44 eV off against 0.38, though 70% of those measured at 0.2 eV or more had the right sign. The works were compared with those of 62 pairs, mostly from liquid drops on ceramics or glass and then raised by 28% (the median by which the solid metals' calculated surface energies exceed their liquids' measured surface tensions), and were 0.76 J/m² too high on average, most of all on nitrides, SiC and diamond, and their differences were worse than predicting none (1.04 against 0.54 J/m²). The dipole is unchecked. Where two metals' barriers were calculated to differ by 0.65 eV or more, the measured difference was typically a third of that, so a ranking of metals is the calculation's, and may not hold in real contacts. The 25 electron barriers that were calculated at 0.6 eV or less, with 1.5 eV or more for holes, were 0.5 eV too low on average. About a fifth of the library was added after this comparison: most of its magnets, ordered alloys and semimetals, every crystal of over 24 atoms, and those with Pr, Nd or a noble gas. Eleven electron barriers with those metals, seven of them Cr's, were then 0.77 eV off, or 0.43 without Cr on BN, which was 2.2 eV too low. Three more were stopped unfinished.", "properties": {"electron barrier": {"bar": "missed, with an error in a change of substrate of 0.63 eV, against a bar of 0.40 and 1.31 for predicting no change", "least_change_taken_as_resolved": "0.65 eV"}, "hole barrier": {"bar": "missed, with an error in a change of substrate of 0.80 eV, against a bar of 0.40 and 1.71 for predicting no change", "least_change_taken_as_resolved": "0.8 eV"}}, "failed": {"a barrier's change between two metals on one substrate": "an error of 0.44 eV, against a bar of 0.40 and 0.38 for predicting no change", "work of separation": "an error in a change of 1.04 J/m², against a bar of 0.45 and 0.54 for predicting no change"}}, "known_limit": "Against measurements of liquid metals on crystals with a gap, this method's works of separation did worse than predicting no change. They are those of ideal, clean faces, and can be many times the measured ones, above all on diamond, SiC and nitrides. Where our DFT code holds a lanthanide's 4f shell in the core, it uses pslibrary's PAW files with an added f projector. That projector was set by agreement with VASP, so a repeat in VASP isn't wholly independent.", "warnings": ["The 4f electrons of Sm are held in the core, as for a trivalent atom, by pslibrary's PAW files with an added f projector that was set by agreement with VASP.", "Nothing tests how far the two crystals would react in time, or whether this interface could be grown. Other faces, endings or oxygen contents can give very different values."], "caution": "Some of these results are doubtful; see the notes after them.", "substrate": {"formula": "Sm2O2S", "space_group": "P-3m1", "lattice_lengths_A": [3.892, 3.892, 6.72], "face": "(01-11)", "cells_in_the_ending": 1, "outer_planes_before_relaxing": "O, SmS at 0.8 Å, Sm at 1.0 Å, O at 1.8 Å", "on_the_relaxed_bare_face": "each element's outermost atom lies at a depth of 0.0 Å for O, 0.6 Å for Sm and 0.6 Å for S", "hse06_gap_eV": 3.93, "r2scan_rvv10_gap_without_spin_orbit_coupling_eV": 3.23, "spin_orbit_coupling_included": true, "bare_ionisation_energy_eV": 5.82, "bare_electron_affinity_eV": 1.89}, "film": {"formula": "Nb3Si2", "space_group": "P4/mbm", "lattice_lengths_A": [6.72, 6.72, 3.497], "face": "(111)", "cells_in_the_ending": 1, "outer_planes_before_relaxing": "NbSi, Nb₄ at 1.0 Å, NbSi at 1.8 Å, Si₂ at 2.4 Å", "on_the_relaxed_bare_face": "each element's outermost atom lies at a depth of 0.0 Å for Si and 0.0 Å for Nb", "note": "The lattice lengths are the unstrained crystal's, and the bare levels the strained film's.", "bare_work_function_eV": 4.01}, "fit": "1 cell of Nb₃Si₂(111) on 2 of Sm₂O₂S(01-11), with [10-1] along [1-213], in 58.5 Å² and 110 atoms; the film is strained by +4.2% and +0.2% in the plane and −1.2% along its normal", "values": {"electron_barrier_eV": 0.63, "hole_barrier_eV": 3.31, "work_of_separation_J_per_m2": 1.53, "shortest_distance_across_A": 2.13, "interface_dipole_eV": 1.49}, "standard_errors": {}, "definitions": {"electron_barrier_eV": "The substrate's conduction edge less the Fermi level.", "hole_barrier_eV": "The Fermi level less the substrate's valence edge.", "work_of_separation_J_per_m2": "The energy to part the interface into two relaxed slabs, with the film still strained.", "shortest_distance_across_A": "The shortest distance between an atom of the substrate and one of the film.", "interface_dipole_eV": "How far joining raises the film's levels against the substrate's, from where a common vacuum level puts them."}, "search": ["the learned potential PET-MAD, with D3's dispersion, relaxed 48 placings of 3 pairs of endings, and has a work of separation of 1.96 J/m² for this one", "Sm₂O₂S ends, before relaxing and in one cell of its face, in O, SmS at 0.8 Å, Sm at 1.0 Å, O at 1.8 Å", "Nb₃Si₂ ends, before relaxing and in one cell of its face, in NbSi, Nb₄ at 1.0 Å, NbSi at 1.8 Å, Si₂ at 2.4 Å", "the potential has no spin, and was given Y in place of Sm"], "other_endings": ["in the same DFT with Nb₃Si₂ ending in Si, Nb₄ at 0.7 Å, NbSi at 1.5 Å, Si₂ at 2.1 Å, which ranks 0.09 J/m² behind: electron barrier 0.81 eV, hole barrier 3.12 eV, dipole +1.65 eV and work of separation 1.41 J/m², with a bare work function of 4.35 eV for Nb₃Si₂ and Nb–O nearest across (its joined cell's furthest atom, of S, moved 1.21 Å; less sure, for a rearranged joined cell)", "in the same DFT with Nb₃Si₂ ending in Si₂, NbSi at 0.6 Å, Nb₄ at 1.4 Å, NbSi at 2.2 Å, which ranks 0.26 J/m² behind: electron barrier 1.41 eV, hole barrier 2.52 eV, dipole +1.47 eV and work of separation 1.26 J/m², with a bare work function of 4.77 eV for Nb₃Si₂ and Si–O nearest across (its joined cell's furthest atom, of Si, moved 0.32 Å)"], "bonding": "shortest distance across 2.13 Å (Nb–O, the film's atom first); contacts within 1.17 times their covalent radii and 0.7 Å of both atoms' shortest: Nb–O 3.4 per nm² at 2.13–2.32 Å, Nb–S 10.3 per nm² at 2.63–3.02 Å, Si–Sm 3.4 per nm² at 2.85–3.13 Å, Nb–Sm 3.4 per nm² at 3.02–3.32 Å", "structure": {"cell_A": [[-1.946, 7.518, 0.0], [-7.784, 0.0, 0.0], [0.0, 0.0, 44.8]], "symbols": "O Sm S Sm O O Sm S Sm O O Sm S Sm O O Sm S Sm O O Sm S Sm O O Sm S Sm O O Sm S Sm O O Sm S Sm O O Sm S Sm O O Sm S Sm O O Sm S Sm O O Sm S Sm O Si Si Nb Si Nb Nb Nb Nb Si Nb Si Si Nb Si Nb Nb Nb Nb Si Nb Si Si Nb Si Nb Nb Nb Nb Si Nb Si Si Nb Si Nb Nb Nb Nb Si Nb Si Si Nb Si Nb Nb Nb Nb Si Nb", "substrate_atoms": 60, "positions_from_the_learned_potential_A": [[-7.78, 3.27, 7.13], [-1.95, 2.3, 7.67], [-1.94, 7.44, 7.67], [-7.78, 5.28, 8.06], [-1.95, 4.32, 8.73], [-1.94, 1.73, 9.82], [-7.78, 0.71, 10.47], [-7.79, 6.01, 10.7], [-1.94, 3.78, 10.87], [-7.78, 2.79, 11.53], [-7.78, 0.25, 12.68], [-7.78, 6.73, 13.41], [-1.95, 4.53, 13.57], [-7.78, 2.34, 13.73], [-1.95, 1.3, 14.46], [-7.78, 6.26, 15.69], [-1.95, 5.21, 16.42], [-7.78, 3.02, 16.58], [-1.95, 0.83, 16.74], [-1.95, 7.3, 17.47], [-1.96, 4.77, 18.68], [-7.78, 3.8, 19.26], [-1.97, 1.5, 19.52], [-1.97, 6.83, 19.66], [-7.73, 5.93, 20.33], [-7.78, 3.3, 21.4], [-1.89, 2.39, 22.17], [-3.82, 0.12, 23.53], [-7.72, 5.35, 22.49], [-1.86, 4.5, 23.01], [-3.89, 3.27, 7.13], [-5.84, 2.3, 7.67], [-5.84, 7.44, 7.67], [-3.89, 5.28, 8.06], [-5.84, 4.32, 8.73], [-5.84, 1.73, 9.82], [-3.89, 0.71, 10.47], [-3.89, 6.01, 10.7], [-5.84, 3.78, 10.87], [-3.89, 2.79, 11.53], [-3.89, 0.25, 12.68], [-3.89, 6.73, 13.41], [-5.84, 4.53, 13.57], [-3.89, 2.34, 13.73], [-5.84, 1.3, 14.46], [-3.89, 6.26, 15.69], [-5.84, 5.21, 16.42], [-3.89, 3.02, 16.58], [-5.84, 0.83, 16.74], [-5.84, 7.3, 17.47], [-5.83, 4.75, 18.64], [-3.89, 3.77, 19.32], [-5.82, 1.51, 19.48], [-5.81, 6.83, 19.58], [-3.95, 5.85, 20.43], [-3.87, 3.21, 21.51], [-5.88, 2.37, 22.06], [-0.12, 0.0, 22.52], [-3.88, 5.22, 22.65], [-5.88, 4.29, 23.13], [-4.5, 6.66, 37.67], [-5.93, 4.81, 37.67], [-3.36, 4.31, 37.11], [-1.2, 2.63, 37.11], [-8.27, 5.05, 36.3], [-3.37, 1.34, 36.31], [-0.63, 0.1, 36.23], [-6.38, 2.72, 36.23], [-5.71, 0.1, 35.91], [-5.54, 5.99, 35.29], [-2.79, 5.4, 34.9], [-4.28, 3.49, 34.9], [-1.6, 2.94, 34.48], [-7.23, 1.28, 34.24], [-6.57, 3.78, 33.55], [-1.7, 0.02, 33.55], [-8.52, 6.25, 33.54], [-4.59, 1.29, 33.54], [-5.89, 6.26, 32.81], [-3.74, 4.6, 32.55], [-1.05, 4.06, 32.14], [-2.54, 2.14, 32.14], [-7.65, 1.6, 31.72], [-7.47, 7.48, 31.45], [-4.84, 2.44, 30.75], [-1.92, 6.2, 30.75], [-6.81, 4.91, 30.75], [-4.81, 7.49, 30.75], [-4.14, 4.91, 30.05], [-2.03, 3.28, 29.78], [-7.12, 2.72, 29.38], [-0.82, 0.8, 29.39], [-5.93, 0.24, 28.95], [-5.73, 6.14, 28.63], [-3.09, 1.09, 27.94], [-7.94, 4.84, 27.94], [-5.07, 3.6, 27.97], [-3.08, 6.14, 27.94], [-2.42, 3.57, 27.27], [-8.04, 1.89, 27.11], [-5.4, 1.41, 26.67], [-8.82, 6.93, 26.55], [-6.14, 6.46, 26.09], [-3.98, 4.81, 25.73], [-3.32, 7.35, 25.1], [-6.21, 3.57, 25.1], [-3.28, 2.06, 25.31], [-1.39, 4.67, 25.22], [-0.62, 2.27, 24.67], [-6.32, 0.64, 24.47]], "relaxed_positions_A": [[-7.78, 3.27, 7.13], [-1.95, 2.3, 7.67], [-1.94, 7.44, 7.67], [-7.78, 5.28, 8.06], [-1.95, 4.32, 8.73], [-1.94, 1.73, 9.82], [-7.78, 0.71, 10.47], [-7.79, 6.01, 10.7], [-1.94, 3.78, 10.87], [-7.78, 2.79, 11.53], [-7.78, 0.25, 12.68], [-7.78, 6.73, 13.41], [-1.95, 4.53, 13.57], [-7.78, 2.34, 13.73], [-1.95, 1.3, 14.46], [-7.78, 6.26, 15.69], [-1.95, 5.21, 16.42], [-7.78, 3.02, 16.58], [-1.95, 0.83, 16.74], [-1.95, 7.3, 17.47], [-1.96, 4.78, 18.73], [-7.78, 3.75, 19.4], [-1.95, 1.51, 19.6], [-1.97, 6.85, 19.8], [-7.74, 5.89, 20.47], [-7.79, 3.28, 21.59], [-1.91, 2.3, 22.44], [-3.84, 0.1, 23.85], [-7.72, 5.35, 22.75], [-1.85, 4.45, 23.29], [-3.89, 3.27, 7.13], [-5.84, 2.3, 7.67], [-5.84, 7.44, 7.67], [-3.89, 5.28, 8.06], [-5.84, 4.32, 8.73], [-5.84, 1.73, 9.82], [-3.89, 0.71, 10.47], [-3.89, 6.01, 10.7], [-5.84, 3.78, 10.87], [-3.89, 2.79, 11.53], [-3.89, 0.25, 12.68], [-3.89, 6.73, 13.41], [-5.84, 4.53, 13.57], [-3.89, 2.34, 13.73], [-5.84, 1.3, 14.46], [-3.89, 6.26, 15.69], [-5.84, 5.21, 16.42], [-3.89, 3.02, 16.58], [-5.84, 0.83, 16.74], [-5.84, 7.3, 17.47], [-5.82, 4.77, 18.69], [-3.89, 3.74, 19.46], [-5.83, 1.51, 19.55], [-5.82, 6.85, 19.69], [-3.95, 5.83, 20.58], [-3.85, 3.2, 21.68], [-5.87, 2.26, 22.28], [-0.06, -0.02, 22.72], [-3.9, 5.21, 22.93], [-5.9, 4.21, 23.4], [-4.46, 6.58, 37.99], [-5.89, 4.73, 37.99], [-3.32, 4.23, 37.43], [-1.15, 2.55, 37.43], [-8.23, 4.97, 36.62], [-3.33, 1.26, 36.62], [-0.59, 0.02, 36.55], [-6.34, 2.64, 36.55], [-5.66, 0.02, 36.23], [-5.5, 5.91, 35.61], [-2.75, 5.32, 35.22], [-4.24, 3.41, 35.22], [-1.56, 2.86, 34.8], [-7.19, 1.2, 34.56], [-6.53, 3.7, 33.87], [-1.66, -0.06, 33.87], [-8.48, 6.17, 33.86], [-4.55, 1.21, 33.86], [-5.84, 6.18, 33.13], [-3.7, 4.52, 32.87], [-1.01, 3.97, 32.46], [-2.5, 2.06, 32.46], [-7.6, 1.52, 32.04], [-7.43, 7.4, 31.77], [-4.79, 2.36, 31.07], [-1.87, 6.12, 31.07], [-6.77, 4.83, 31.07], [-4.76, 7.41, 31.07], [-4.1, 4.83, 30.37], [-1.98, 3.2, 30.1], [-7.08, 2.66, 29.7], [-0.8, 0.73, 29.68], [-5.91, 0.18, 29.27], [-5.71, 6.08, 28.94], [-3.08, 1.03, 28.24], [-7.92, 4.77, 28.24], [-5.06, 3.53, 28.29], [-3.06, 6.08, 28.26], [-2.43, 3.53, 27.59], [-8.05, 1.85, 27.41], [-5.4, 1.37, 26.99], [-8.8, 6.88, 26.86], [-6.12, 6.42, 26.42], [-4.0, 4.74, 26.02], [-3.3, 7.29, 25.44], [-6.2, 3.48, 25.38], [-3.29, 2.02, 25.62], [-1.39, 4.66, 25.56], [-0.65, 2.25, 24.99], [-6.35, 0.63, 24.78]], "largest_force_eV_per_A": 0.077}, "notes_on_the_results": {"warnings": ["The joined cell has rearranged, moving an atom of S in Sm₂O₂S by 1.2 Å, and another search could end elsewhere."]}, "run_times": ["structure search with the learned potential PET-MAD and D3 (110 atoms): 289 s on 16 vCPUs (AMD EPYC).", "r²SCAN+rVV10 potentials and edges of a bulk crystal in our DFT code (5 atoms): 7 s on 16 vCPUs (AMD EPYC).", "HSE06 band edges of a bulk crystal in our DFT code (5 atoms): 22 s on 16 vCPUs (AMD EPYC).", "r²SCAN+rVV10 relaxation of a slab in our DFT code, 7 runs (50 to 110 atoms): 50 to 458 s each on 16 vCPUs (AMD EPYC).", "r²SCAN+rVV10 single point of a slab in our DFT code, 7 runs (50 to 110 atoms): 26 to 245 s each on 16 vCPUs (AMD EPYC, Intel Xeon)."]}